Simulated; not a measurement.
{"film": "amorphous In–Ga–Zn oxide (In:Ga:Zn = 1:3:2)", "defect": "an oxygen vacancy", "series": "Oxygen vacancies in amorphous In–Ga–Zn oxide (In:Ga:Zn = 1:3:2), from site to site", "method": "Plane-wave PAW DFT in our DFT code, at the one k-point (¼, ¼, ¼) and at the film's own fixed lattice. r²SCAN found the structures, with the middle of a smooth cutoff at 330 eV in the searches and then at 540 eV. HSE06, DD-PBE0 and HISS are single points at those structures, at 510 eV. DD-PBE0 has 1/ε∞ = 0.294 of exact exchange, by the film's calculated ε∞, and HISS is a double range-separated hybrid. An even number of electrons was relaxed without spin, and then tested for a lower magnetic state in r²SCAN, but in the hybrids only at saddles with a narrow gap. \"HSE06, relaxed\" is no single point, but has each structure converged again in HSE06. At each charge DFT relaxed starting structures about the site, and for a full shell that stayed there a learned potential proposed more. The lowest form at the site was taken, which needn't be the lowest in the cell. Where hops were searched, it then settled, step by step, into any lower minimum that it reaches with its electrons kept, either over less than 0.2 eV or, if that minimum is no hop away, by a way no higher than its lowest hop. Values are for the settled form unless they say otherwise. A vacancy lies at that O site of the perfect film which is left over when all O are matched to those by the least movement, so it can move while trapped electrons stay on some of the same metals. An ionised one often settles at another site, and its main level then includes that move. Annealing, which wasn't done, would let an ionised one find lower sites and the glass close up further about it, and so raise its levels. A hop moves an O or H by over 1.5 Å to another site, or changes what an H is bonded to. It keeps any trapped electrons at every minimum and saddle on its way, and in r²SCAN has a barrier back of at least 0.15 eV. Its barrier is r²SCAN's highest saddle over the start, with no zero-point energy or correction for images. Where it has several, those within 0.1 eV of that one were tested too, and some lower ones, as where its prefactor is large. Its rate adds the waiting time over any of them that lengthens the wait by a quarter or more in some method. An untested one may still be the slowest. A rate is along that one way, and counts no time in any minimum but the start. A hop's end may fall further. A single hop may be undone, so these aren't the activation energies of diffusion. Climbing-image nudged elastic bands (NEBs) ran towards the likeliest neighbouring minima. A saddle was sought at each hump, and any that converged was relaxed down both sides, until saddles, or NEBs with no hump, joined the two ends, or a few rounds had run. The lowest hops found are given, with each sort of end in turn. Rates are from harmonic transition-state theory with quantum modes and no thermal expansion, times Skodje and Truhlar's tunnelling factor for a parabolic barrier. A prefactor is one saddle's rate divided by exp(−barrier/kT), so it includes the zero-point energy, which the barrier leaves out. Every method's rate has r²SCAN's prefactor, in which any other mode within 15 cm⁻¹ of zero counts as 15. The modes are the whole cell's, at the lower cutoff. Structures and charges are r²SCAN's. In, Ga and Zn count as bonded to O within 2.65, 2.35 and 2.5 Å, and to H within 2.45, 2.2 and 2.25. A bond to O is broken or made if it passes that by 0.15 Å on both sides. Coordinates are in Å from the O, the vacant site, the H or the middle of two H.", "film's_making": "The film is modelled by 8 cubic, periodic and stoichiometric cells of 168 atoms, with no surface and no hydrogen of their own. A learned potential cooled each from a melt, at 10 K/ps from 1,900 to 700 K, at no pressure. r²SCAN relaxed the cells to zero pressure, though a cube keeps a shear stress of about 1 GPa, and aged them: it put a vacancy (neutral, and +2) or a proton at each O, or a hydride beside each metal atom, relaxed, undid that and relaxed again, and kept any form that was over 0.04 eV lower with no O–O or metal–metal bond. A wider search can still find lower ones. A sputtered or ALD film isn't made so, and its structure may differ.", "known_errors": "At 34 sites r²SCAN's search was repeated with twice the effort and another seed. Of their 50 lowest barriers, 37 stayed within 0.05 eV. The rest moved by a median of 24%, and three several-fold, mostly as the defect began in another form. At the full cutoff and with opposite finite differences, 12 hops' r²SCAN prefactors moved by 0.08 of a decade (root mean square; 20%), but the harmonic approximation itself wasn't tested. Converged again in cells eight times as large, in r²SCAN at the lower cutoff, 61 barriers moved by 0.10 eV (root mean square; 12% of their mean), and most where the defect rearranges the film widely. Nine more had saddles whose filled level lay over r²SCAN's conduction edge or within 0.3 eV of it, and at least four of those ionised. Even with their electrons kept at the defect, the nine fell by 25% on average (17% in HSE06 at those structures), and two by over 75%. At the same structures, 31 r²SCAN barriers differed in VASP by 0.05 eV (root mean square; 6%). Against the RPA at the same structures, 36 barriers of defects with H were on average 12% lower in r²SCAN, and 7 to 8% in HSE06 and DD-PBE0, while HISS's scattered by 12%. For 24 of bare vacancies, the root mean square difference was 5% in HSE06 and DD-PBE0, 10% in r²SCAN and 14% in HISS. ", "lab_check": "We found no measured barrier or rate that is known to be this defect's, so these values are unchecked. Models of films' anneals and transistors' drift that were built on like calculations have missed their tests against measurements.", "cell": {"atoms": "In12 Ga36 Zn24 O96", "side_Å": 12.93, "film's_density_g/cm³": 5.48}, "site": "cell 7, site 80 (In2Ga), an O that was chosen at random, apart from its cell's others", "charges": [{"charge": "+2", "start": {"vacant_O_site_in_the_perfect_film": {"its_metals_(and_how_many_O_each_has)": "Ga at 1.87 Å (4 O), In at 2.07 Å (6 O), In at 2.07 Å (5 O)", "Bader_charge_e": -1.31, "electron's_potential_energy_over_the_mean_at_O_eV": 0.33}}, "search": "12 relaxations at neighbouring places, 23 NEBs and 25 saddles", "hops": [{"hop": "the vacancy moves", "saddles_on_the_way": 3, "at_the_highest": "a rearrangement on the way", "film's_change": {"furthest_move": "O by 2.88 Å", "move_over_0.5_Å": "4 O, 2 Ga, 2 Zn and 1 In", "bonds_broken": "1 In–O, 2 Ga–O and 4 Zn–O", "bonds_made": "1 In–O, 3 Ga–O and 2 Zn–O"}, "saddle": {"its_unstable_mode_moves_most": "Ga", "moving_O's_metals": "In at 2.02 Å (5 O), In at 2.13 Å (5 O), Zn at 2.22 Å (4 O)", "atoms_within_3.5_Å_of_the_moving_O_xyz": "O 0.00 0.00 0.00; In -0.60 -1.67 -0.97; In -0.83 1.96 -0.10; Zn 2.10 0.47 -0.53; O 0.81 2.04 -1.49; Ga -0.79 -1.28 2.18; O -0.09 -2.54 1.03; O 2.38 1.33 1.19; O -1.07 -0.37 -2.83; Zn 0.26 1.02 -3.03; O 0.07 -0.14 3.23; O -2.54 -0.95 1.83; O -2.15 2.00 -1.88", "imaginary_wavenumber_cm⁻¹": 113}, "end": {"metals_about_the_emptied_site": "InGaZn2"}, "end_over_the_start_eV": {"r²SCAN": 0.02, "HSE06": 0.04, "DD-PBE0": 0.06, "HISS": 0.04, "HSE06, relaxed": 0.05}, "barrier_eV": {"r²SCAN": 0.7, "HSE06": 0.77, "DD-PBE0": 0.83, "HISS": 0.95, "HSE06, relaxed": 0.77}, "barrier's_range_across_methods": {"eV": 0.25, "percent_of_their_mean": 31}, "zero-point_change_eV": -0.09, "other_saddles_that_slow_it": [{"over_r²SCAN's_highest_eV": {"r²SCAN": -0.01, "HSE06": -0.1, "DD-PBE0": -0.16, "HISS": -0.3}, "imaginary_wavenumber_cm⁻¹": 53, "zero-point_change_eV": -0.01, "prefactor_THz": {"100 °C": 7.3, "250 °C": 7.9, "400 °C": 8.2}}, {"over_r²SCAN's_highest_eV": {"r²SCAN": -0.11, "HSE06": -0.17, "DD-PBE0": -0.23, "HISS": -0.33}, "imaginary_wavenumber_cm⁻¹": 91, "zero-point_change_eV": -0.01, "prefactor_THz": {"100 °C": 7.3, "250 °C": 7.5, "400 °C": 7.6}}], "rates": {"100 °C": {"prefactor_THz": 860.0, "log10_of_the_rate_per_second": {"r²SCAN": 3.6, "HSE06": 3.7, "DD-PBE0": 3.4, "HISS": 2.2, "HSE06, relaxed": 3.7}, "range_in_decades": 1.6}, "250 °C": {"prefactor_THz": 660.0, "log10_of_the_rate_per_second": {"r²SCAN": 6.3, "HSE06": 6.3, "DD-PBE0": 6.2, "HISS": 5.6, "HSE06, relaxed": 6.3}, "range_in_decades": 0.7}, "400 °C": {"prefactor_THz": 590.0, "log10_of_the_rate_per_second": {"r²SCAN": 7.7, "HSE06": 7.8, "DD-PBE0": 7.7, "HISS": 7.5, "HSE06, relaxed": 7.7}, "range_in_decades": 0.3}}, "notes": ["Its rates count the other saddles given too, while the barrier and the prefactor beside them are those of r²SCAN's highest alone. A height over it is from single points at both saddles, as the search left them, with spin tested only at a narrow gap. Relaxed HSE06 takes HSE06's."]}, {"hop": "the vacancy moves", "saddles_on_the_way": 1, "film's_change": {"furthest_move": "O by 2.65 Å", "move_over_0.5_Å": "3 O, 1 Ga and 1 In", "bonds_broken": "3 In–O and 1 Ga–O", "bonds_made": "2 In–O and 2 Ga–O"}, "saddle": {"its_unstable_mode_moves_most": "O", "moving_O's_metals": "Ga at 1.84 Å (4 O), In at 2.12 Å (5 O)", "atoms_within_3.5_Å_of_the_moving_O_xyz": "O 0.00 0.00 0.00; Ga 0.95 -0.82 1.35; In 0.98 -0.98 -1.61; O 1.93 -1.90 0.21; O 1.61 0.31 2.57; Ga -2.94 -0.29 -0.98; O -2.95 1.03 0.26; In -2.04 1.25 2.05; O -0.25 -2.55 -1.92; O -0.73 3.16 0.37; In 0.59 3.00 -1.23; O -0.08 -2.21 2.50; O -2.12 -0.33 -2.57", "imaginary_wavenumber_cm⁻¹": 68}, "end": {"metals_about_the_emptied_site": "In2Ga"}, "end_over_the_start_eV": {"r²SCAN": -0.38, "HSE06": -0.5, "DD-PBE0": -0.52, "HISS": -0.61, "HSE06, relaxed": -0.5}, "barrier_eV": {"r²SCAN": 0.87, "HSE06": 0.85, "DD-PBE0": 0.89, "HISS": 0.94, "HSE06, relaxed": 0.83}, "barrier's_range_across_methods": {"eV": 0.11, "percent_of_their_mean": 13}, "zero-point_change_eV": -0.04, "rates": {"100 °C": {"prefactor_THz": 430.0, "log10_of_the_rate_per_second": {"r²SCAN": 2.9, "HSE06": 3.2, "DD-PBE0": 2.7, "HISS": 1.9, "HSE06, relaxed": 3.4}, "range_in_decades": 1.5}, "250 °C": {"prefactor_THz": 400.0, "log10_of_the_rate_per_second": {"r²SCAN": 6.3, "HSE06": 6.4, "DD-PBE0": 6.1, "HISS": 5.5, "HSE06, relaxed": 6.6}, "range_in_decades": 1.1}, "400 °C": {"prefactor_THz": 390.0, "log10_of_the_rate_per_second": {"r²SCAN": 8.1, "HSE06": 8.2, "DD-PBE0": 8.0, "HISS": 7.5, "HSE06, relaxed": 8.3}, "range_in_decades": 0.8}}}, {"hop": "the vacancy moves", "saddles_on_the_way": 2, "film's_change": {"furthest_move": "O by 2.72 Å", "move_over_0.5_Å": "10 O, 2 Ga, 2 In and 1 Zn", "bonds_broken": "3 In–O, 2 Ga–O and 1 Zn–O", "bonds_made": "1 In–O, 3 Ga–O and 1 Zn–O"}, "saddle": {"its_unstable_mode_moves_most": "O", "moving_O's_metals": "Ga at 1.76 Å (3 O), In at 2.01 Å (5 O)", "atoms_within_3.5_Å_of_the_moving_O_xyz": "O 0.00 0.00 0.00; Ga -0.95 0.76 1.27; In -0.64 -0.20 -1.90; O 1.27 0.42 -2.73; O -2.73 0.65 1.18; O -0.08 1.83 2.43; Zn 2.51 1.35 -1.56; O -2.26 -1.48 -1.99; O 2.22 2.54 0.05; O 3.39 0.21 -0.15; O 0.12 -3.14 -1.34; Ga 0.74 -3.35 0.37", "imaginary_wavenumber_cm⁻¹": 32}, "end": {"metals_about_the_emptied_site": "InGa2"}, "end_over_the_start_eV": {"r²SCAN": 0.22, "HSE06": 0.11, "DD-PBE0": 0.04, "HISS": -0.13, "HSE06, relaxed": 0.02}, "barrier_eV": {"r²SCAN": 1.1, "HSE06": 0.98, "DD-PBE0": 0.95, "HISS": 0.89}, "barrier's_range_across_methods": {"eV": 0.21, "percent_of_their_mean": 21}, "zero-point_change_eV": 0.03, "rates": {"100 °C": {"prefactor_THz": 6.1, "log10_of_the_rate_per_second": {"r²SCAN": -2.0, "HSE06": -0.5, "DD-PBE0": -0.1, "HISS": 0.8}, "range_in_decades": 2.8}, "250 °C": {"prefactor_THz": 7.9, "log10_of_the_rate_per_second": {"r²SCAN": 2.3, "HSE06": 3.4, "DD-PBE0": 3.7, "HISS": 4.3}, "range_in_decades": 2.0}, "400 °C": {"prefactor_THz": 8.9, "log10_of_the_rate_per_second": {"r²SCAN": 4.7, "HSE06": 5.6, "DD-PBE0": 5.8, "HISS": 6.3}, "range_in_decades": 1.6}}, "notes": ["At the saddle, a run in relaxed HSE06 failed."]}]}, {"charge": "0", "start": {"vacant_O_site_in_the_perfect_film": {"its_metals_(and_how_many_O_each_has)": "Ga at 1.87 Å (4 O), In at 2.07 Å (6 O), In at 2.07 Å (5 O)", "Bader_charge_e": -1.31, "electron's_potential_energy_over_the_mean_at_O_eV": 0.33}, "trapped_electrons": {"of_the_highest_filled_level": "In with 3 O has 24% (and gains 0.71 e), In with 4 O has 17% (and gains 0.44 e)", "closest_of_those_metals": "In–In at 2.91 Å, against 3.80 in the perfect film"}}, "search": "13 relaxations at neighbouring places, 13 NEBs and 13 saddles", "ionising": "It can give electrons to the conduction band. In r²SCAN the lowest such way found has its top 2.08 eV over the start. That is only an upper bound, and has no rate, since the band lies well over its true edge at this k-point.", "hops": [{"hop": "the vacancy moves", "saddles_on_the_way": 1, "film's_change": {"furthest_move": "O by 2.44 Å", "move_over_0.5_Å": "2 O, 1 Ga and 1 In", "bonds_broken": "2 In–O, 1 Ga–O and 1 Zn–O", "bonds_made": "3 In–O"}, "saddle": {"its_unstable_mode_moves_most": "O", "moving_O's_metals": "Ga at 1.88 Å (4 O), In at 2.24 Å (5 O), In at 2.46 Å (5 O)", "atoms_within_3.5_Å_of_the_moving_O_xyz": "O 0.00 0.00 0.00; Ga 0.95 -0.97 1.29; In 1.05 -0.99 -1.72; In 0.65 2.13 -1.05; O 1.89 -2.04 0.10; In -1.88 1.11 1.79; O 1.72 0.16 2.44; O -0.75 2.88 0.39; O -2.94 0.86 0.07; Ga -2.95 -0.47 -1.15; O -0.13 -2.60 -2.10; O -0.02 -2.40 2.42; O -2.05 -0.46 -2.70; O -0.32 1.94 2.86", "imaginary_wavenumber_cm⁻¹": 210}, "end": {"trapped_electrons": {"of_the_highest_filled_level": "Ga with 3 O has 21% (and gains 0.68 e), In with 5 O has 15% (and gains 0.47 e)", "closest_of_those_metals": "Ga–In at 2.92 Å, against 3.65 in the perfect film"}, "metals_about_the_emptied_site": "In2Ga"}, "end_over_the_start_eV": {"r²SCAN": 0.64, "HSE06": 0.68, "DD-PBE0": 0.69, "HISS": 0.68, "HSE06, relaxed": 0.68}, "barrier_eV": {"r²SCAN": 1.82, "HSE06": 2.21, "DD-PBE0": 2.47, "HISS": 2.9, "HSE06, relaxed": 2.2}, "barrier's_range_across_methods": {"eV": 1.08, "percent_of_their_mean": 47}, "zero-point_change_eV": -0.14, "rates": {"100 °C": {"prefactor_THz": 21000.0, "log10_of_the_rate_per_second": {"DD-PBE0": -17.0, "HISS": -22.9, "HSE06, relaxed": -13.3}, "range_in_decades": 9.5}, "250 °C": {"prefactor_THz": 12000.0, "log10_of_the_rate_per_second": {"DD-PBE0": -7.7, "HISS": -11.9, "HSE06, relaxed": -5.1}, "range_in_decades": 6.8}, "400 °C": {"prefactor_THz": 9900.0, "log10_of_the_rate_per_second": {"DD-PBE0": -2.5, "HISS": -5.7, "HSE06, relaxed": -0.5}, "range_in_decades": 5.3}}, "notes": ["At the saddle, in r²SCAN and HSE06, the highest filled level lies over the conduction edge or within 0.3 eV of it, so in a larger cell the band may take its electrons.", "Its prefactor is unusually large, as the modes are much softer at the saddle. The harmonic rate may be too high."]}, {"hop": "the vacancy moves", "saddles_on_the_way": 1, "film's_change": {"furthest_move": "O by 1.85 Å", "move_over_0.5_Å": "1 O and 1 In", "bonds_broken": "1 Ga–O", "bonds_made": "1 In–O"}, "saddle": {"its_unstable_mode_moves_most": "O", "moving_O's_metals": "Zn at 1.95 Å (4 O), In at 2.09 Å (4 O), Zn at 2.34 Å (5 O), In at 2.51 Å (5 O)", "atoms_within_3.5_Å_of_the_moving_O_xyz": "O 0.00 0.00 0.00; Zn 0.11 -0.67 -1.83; In -1.44 1.40 0.59; Zn 2.00 -1.16 0.38; In -0.92 -2.31 0.35; Ga 1.17 2.20 -0.62; O 0.91 -2.47 -0.79; O 1.85 -0.05 2.12; O -1.62 -1.52 -1.93; O -2.76 0.96 -1.01; O -0.14 2.15 2.24; Ga 1.69 1.79 2.29; O 1.29 -0.21 -3.16", "imaginary_wavenumber_cm⁻¹": 361}, "end": {"trapped_electrons": {"of_the_highest_filled_level": "Ga with 3 O has 24% (and gains 0.74 e), In with 4 O has 14% (and gains 0.40 e)", "closest_of_those_metals": "Ga–In at 2.72 Å, against 3.37 in the perfect film"}, "metals_about_the_emptied_site": "InGaZn"}, "end_over_the_start_eV": {"r²SCAN": 1.4, "HSE06": 1.47, "DD-PBE0": 1.48, "HISS": 1.55, "HSE06, relaxed": 1.46}, "barrier_eV": {"r²SCAN": 2.49, "HSE06": 2.81, "DD-PBE0": 3.01, "HISS": 3.36, "HSE06, relaxed": 2.81}, "barrier's_range_across_methods": {"eV": 0.86, "percent_of_their_mean": 30}, "zero-point_change_eV": -0.08, "rates": {"100 °C": {"prefactor_THz": 490.0, "log10_of_the_rate_per_second": {"HSE06": -23.3, "DD-PBE0": -25.9, "HISS": -30.7, "HSE06, relaxed": -23.2}, "range_in_decades": 7.4}, "250 °C": {"prefactor_THz": 360.0, "log10_of_the_rate_per_second": {"HSE06": -12.5, "DD-PBE0": -14.4, "HISS": -17.8, "HSE06, relaxed": -12.5}, "range_in_decades": 5.3}, "400 °C": {"prefactor_THz": 320.0, "log10_of_the_rate_per_second": {"HSE06": -6.6, "DD-PBE0": -8.0, "HISS": -10.6, "HSE06, relaxed": -6.5}, "range_in_decades": 4.1}}, "notes": ["At the saddle, in r²SCAN, the highest filled level lies over the conduction edge or within 0.3 eV of it, so in a larger cell the band may take its electrons.", "At the saddle, in HISS, two electrons are unpaired, though the structure was found without spin."]}], "notes": ["1 of the lowest hops didn't hold at the full cutoff."]}], "note_on_the_runs": "A run of rough relaxations has up to four, with the time of all and the steps of the longest.", "run_times": ["rough r²SCAN relaxations of a search, in our DFT code, 7 runs (167 atoms): 170 to 459 s each on 8 vCPUs (AMD EPYC).", "rough r²SCAN bands, with their saddles and descents, in our DFT code, 36 runs (167 atoms): 143 to 1,438 s each on 8 vCPUs (AMD EPYC, Intel Xeon).", "r²SCAN saddle search and single point, in our DFT code, 6 runs (167 atoms): 264 to 401 s each on 8 vCPUs (AMD EPYC).", "single points in HSE06, DD-PBE0, HISS, with the search for lower states, in our DFT code, 8 runs (167 atoms): 42 to 55 s each on one H200.", "HSE06 saddle search and single point, in our DFT code, 3 runs (167 atoms): 27 to 31 s each on one H200.", "r²SCAN relaxation and single point, in our DFT code, 7 runs (167 atoms): 161 to 229 s each on 8 vCPUs (AMD EPYC).", "HSE06 relaxation and single point, in our DFT code, 4 runs (167 atoms): 20 to 27 s each on one H200.", "the whole cell's rough r²SCAN force constants, by finite differences, in our DFT code, 6 runs (167 atoms): 161 to 208 s each on one H200.", "single points in HSE06, DD-PBE0, HISS, with the search for lower states, in our DFT code, 4 runs (167 atoms): 45 to 258 s each on one H100.", "HSE06 saddle search and single point, in our DFT code, 2 runs (167 atoms): 35 to 43 s each on one H100.", "HSE06 relaxation and single point, in our DFT code, 2 runs (167 atoms): 22 to 31 s each on one H100.", "the whole cell's rough r²SCAN force constants, by finite differences, in our DFT code, 4 runs (167 atoms): 170 to 223 s each on one H100.", "single points in r²SCAN, HSE06, DD-PBE0, HISS, with the search for lower states, in our DFT code, 3 runs (167 atoms): 40 to 56 s each on one H100."]}